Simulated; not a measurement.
{"material": "I-42d CuAlSe₂(110) on P4/nmm CaHCl(001)", "family": "junctions of semiconductors and insulators", "design": {"substrate": "CaHCl", "film": "CuAlSe2", "fit": 1}, "method": "One abrupt interface between two stoichiometric slabs in vacuum, at 0 K, with the film strained to the substrate. Indices are on the axes of each space group's standard setting. Each crystal was relaxed beforehand in r²SCAN+rVV10 in VASP. The learned potential PET-MAD ranked its faces and endings, and with D3 chose the arrangement, and but for magnetic metals and some other magnets set the film's thinning and inner displacements and each slab's far face, which DFT holds as they are. r²SCAN+rVV10 in our DFT code (PAW, 480 eV, dipole correction) relaxed up to 6 Å on each side of the interface, and the same atoms of each slab alone, for up to three pairs of endings. The values are those of the pair with the highest work of separation less the cost of its two cuts, which is the potential's less what the bare slabs gain in DFT. Band edges are those of the unstrained bulk crystals in HSE06, plus any spin–orbit shift from r²SCAN in VASP, lined up by the atoms' potentials in each slab's middle, and followed to the interface along any field there.", "check_against_measurements": {"summary": "The valence offsets were compared with published measurements on 103 pairs, whatever face was measured, and the conduction offsets on 40, many of them derived from measured gaps. They were 0.91 and 0.93 eV off (root mean square). Half of the valence offsets were within 0.38 eV, but 19 missed by over 1 eV, and the worst by 3.9 eV. Sorted afterwards, those with a face that is said to be made neutral by a partly filled plane, or with a warning of a field, did no better than predicting no change, and those with a gap of over 6 eV were about 1.2 eV off. The work and the dipole are unchecked. About a fifth of the library was added after this comparison: most of its magnets, ordered alloys and semimetals, every crystal of over 24 atoms, and those with Pr, Nd or a noble gas.", "properties": {"valence offset": {"bar": "missed, with a mean error in a change of 0.92 eV, against a bar of 0.35 and 1.76 for predicting no change", "least_change_taken_as_resolved": "0.95 eV"}, "conduction offset": {"bar": "missed, with a mean error in a change of 0.70 eV, against a bar of 0.35 and 1.42 for predicting no change", "least_change_taken_as_resolved": "0.95 eV"}}}, "known_limit": "Our DFT code often warns that a k-mesh, which is shifted off Γ, lacks the crystal's symmetry. For 107 bulk crystals with that warning, the HSE06 gaps were within 0.1 eV of VASP's. Its effect on the slabs is untested.", "warnings": ["Nothing tests how far the two crystals would react in time, or whether this interface could be grown. Other faces, endings or oxygen contents can give very different values."], "substrate": {"formula": "CaHCl", "space_group": "P4/nmm", "lattice_lengths_A": [3.808, 3.808, 6.808], "face": "(001)", "cells_in_the_ending": 1, "outer_planes_before_relaxing": "Cl, Ca at 1.1 Å, H₂ at 2.4 Å", "on_the_relaxed_bare_face": "each element's outermost atom lies at a depth of 0.0 Å for Cl, 1.1 Å for Ca and 2.5 Å for H", "hse06_gap_eV": 4.92, "r2scan_rvv10_gap_without_spin_orbit_coupling_eV": 4.17, "spin_orbit_coupling_included": false, "bare_ionisation_energy_eV": 7.13, "bare_electron_affinity_eV": 2.21}, "film": {"formula": "CuAlSe2", "space_group": "I-42d", "lattice_lengths_A": [5.575, 5.575, 11.013], "face": "(110)", "cells_in_the_ending": 1, "outer_planes_before_relaxing": "CuAlSe₂, CuAlSe₂ at 2.0 Å", "on_the_relaxed_bare_face": "each element's outermost atom lies at a depth of 0.0 Å for Se, 1.0 Å for Cu and 1.1 Å for Al", "note": "The lattice lengths are the unstrained crystal's, and the bare levels the strained film's.", "hse06_gap_eV": 2.31, "r2scan_rvv10_gap_without_spin_orbit_coupling_eV": 1.52, "spin_orbit_coupling_included": true, "bare_ionisation_energy_eV": 6.03, "bare_electron_affinity_eV": 3.72}, "fit": "2 cells of CuAlSe₂(110) on 6 of CaHCl(001), with [1-10] along [100], in 87.0 Å² and 204 atoms; the film is strained by +3.7% and −3.4% in the plane and −0.8% along its normal", "values": {"valence_offset_eV": 1.47, "conduction_offset_eV": -1.14, "work_of_separation_J_per_m2": 0.24, "shortest_distance_across_A": 2.4, "interface_dipole_eV": 0.37, "alignment": "straddling (type I), with the lower conduction edge in CuAlSe₂ and the higher valence edge in CuAlSe₂"}, "standard_errors": {}, "definitions": {"valence_offset_eV": "The film's valence edge less the substrate's.", "conduction_offset_eV": "The film's conduction edge less the substrate's.", "work_of_separation_J_per_m2": "The energy to part the interface into two relaxed slabs, with the film still strained.", "shortest_distance_across_A": "The shortest distance between an atom of the substrate and one of the film.", "interface_dipole_eV": "How far joining raises the film's levels against the substrate's, from where a common vacuum level puts them."}, "search": ["the learned potential PET-MAD, with D3's dispersion, relaxed 32 placings, and has a work of separation of 0.28 J/m² for this one", "CaHCl ends, before relaxing and in one cell of its face, in Cl, Ca at 1.1 Å, H₂ at 2.4 Å", "CuAlSe₂ ends, before relaxing and in one cell of its face, in CuAlSe₂, CuAlSe₂ at 2.0 Å"], "other_endings": [], "bonding": "shortest distance across 2.40 Å (Al–Cl, the film's atom first); contacts within 1.17 times their covalent radii and 0.7 Å of both atoms' shortest: Al–Cl 1.1 per nm² at 2.40 Å, Se–Ca 1.1 per nm² at 3.23 Å", "structure": {"cell_A": [[7.615, 0.0, 0.0], [0.0, 11.423, 0.0], [0.0, 0.0, 56.0]], "symbols": "Cl Ca H H Ca Cl Cl Ca H H Ca Cl Cl Ca H H Ca Cl Cl Ca H H Ca Cl Cl Ca H H Ca Cl Cl Ca H H Ca Cl Cl Ca H H Ca Cl Cl Ca H H Ca Cl Cl Ca H H Ca Cl Cl Ca H H Ca Cl Cl Ca H H Ca Cl Cl Ca H H Ca Cl Cl Ca H H Ca Cl Cl Ca H H Ca Cl Cl Ca H H Ca Cl Cl Ca H H Ca Cl Cl Ca H H Ca Cl Cl Ca H H Ca Cl Se Cu Al Se Se Cu Al Se Se Cu Al Se Se Cu Al Se Se Cu Al Se Se Cu Al Se Se Cu Al Se Se Cu Al Se Se Cu Al Se Se Cu Al Se Se Cu Al Se Se Cu Al Se Se Cu Al Se Se Cu Al Se Se Cu Al Se Se Cu Al Se Se Cu Al Se Se Cu Al Se Se Cu Al Se Se Cu Al Se Se Cu Al Se Se Cu Al Se Se Cu Al Se Se Cu Al Se", "substrate_atoms": 108, "positions_from_the_learned_potential_A": [[1.91, 0.01, 6.56], [0.0, 1.91, 7.71], [7.61, 0.0, 9.02], [1.9, 1.91, 9.02], [1.9, 0.0, 10.33], [0.0, 1.9, 11.39], [1.9, 0.0, 13.43], [0.0, 1.9, 14.49], [0.0, 0.0, 15.82], [1.9, 1.9, 15.82], [1.9, 0.0, 17.14], [0.0, 1.9, 18.2], [1.9, 0.0, 20.24], [7.61, 1.9, 21.29], [7.61, 11.35, 22.62], [1.9, 1.89, 22.49], [1.93, 0.04, 23.86], [0.07, 1.92, 24.73], [1.91, 3.81, 6.56], [0.0, 5.71, 7.71], [7.61, 3.81, 9.02], [1.9, 5.71, 9.02], [1.9, 3.81, 10.33], [0.0, 5.71, 11.39], [1.9, 3.81, 13.43], [0.0, 5.71, 14.49], [0.0, 3.81, 15.82], [1.9, 5.71, 15.82], [1.9, 3.81, 17.14], [0.0, 5.71, 18.2], [1.9, 3.81, 20.24], [7.61, 5.75, 21.34], [7.61, 3.83, 22.52], [1.91, 5.76, 22.62], [1.91, 3.81, 23.78], [7.6, 5.57, 25.0], [1.91, 7.62, 6.56], [0.0, 9.52, 7.71], [7.61, 7.62, 9.02], [1.9, 9.52, 9.02], [1.9, 7.62, 10.33], [0.0, 9.52, 11.39], [1.9, 7.62, 13.43], [0.0, 9.52, 14.49], [0.0, 7.62, 15.82], [1.9, 9.52, 15.82], [1.9, 7.62, 17.14], [0.0, 9.52, 18.2], [1.9, 7.62, 20.24], [7.62, 9.49, 21.33], [7.61, 7.65, 22.77], [1.87, 9.48, 22.71], [1.94, 7.55, 24.13], [7.54, 9.77, 25.41], [5.71, 0.01, 6.56], [3.81, 1.91, 7.71], [3.81, 0.0, 9.02], [5.71, 1.91, 9.02], [5.71, 0.0, 10.33], [3.81, 1.9, 11.39], [5.71, 0.0, 13.43], [3.81, 1.9, 14.49], [3.81, 0.0, 15.82], [5.71, 1.9, 15.82], [5.71, 0.0, 17.14], [3.81, 1.9, 18.2], [5.71, 0.0, 20.24], [3.81, 1.91, 21.28], [3.81, 11.4, 22.55], [5.72, 1.9, 22.53], [5.68, 0.05, 23.89], [3.76, 1.94, 24.73], [5.71, 3.81, 6.56], [3.81, 5.71, 7.71], [3.81, 3.81, 9.02], [5.71, 5.71, 9.02], [5.71, 3.81, 10.33], [3.81, 5.71, 11.39], [5.71, 3.81, 13.43], [3.81, 5.71, 14.49], [3.81, 3.81, 15.82], [5.71, 5.71, 15.82], [5.71, 3.81, 17.14], [3.81, 5.71, 18.2], [5.71, 3.81, 20.24], [3.81, 5.73, 21.3], [3.82, 3.84, 22.52], [5.7, 5.75, 22.62], [5.72, 3.8, 23.84], [3.82, 5.56, 25.04], [5.71, 7.62, 6.56], [3.81, 9.52, 7.71], [3.81, 7.62, 9.02], [5.71, 9.52, 9.02], [5.71, 7.62, 10.33], [3.81, 9.52, 11.39], [5.71, 7.62, 13.43], [3.81, 9.52, 14.49], [3.81, 7.62, 15.82], [5.71, 9.52, 15.82], [5.71, 7.62, 17.14], [3.81, 9.52, 18.2], [5.71, 7.62, 20.24], [3.81, 9.49, 21.36], [3.81, 7.61, 22.71], [5.74, 9.48, 22.7], [5.68, 7.55, 24.09], [3.83, 9.66, 25.05], [0.06, 10.47, 49.44], [1.84, 0.08, 48.39], [5.89, 11.4, 48.36], [0.05, 4.68, 49.02], [1.81, 7.69, 47.13], [7.56, 9.44, 47.31], [7.6, 3.31, 47.1], [5.78, 7.69, 47.04], [0.03, 4.73, 45.13], [5.72, 0.52, 45.23], [1.96, 0.5, 45.16], [0.03, 10.49, 45.13], [5.73, 7.59, 43.2], [0.02, 3.34, 43.2], [0.02, 9.04, 43.2], [1.93, 7.59, 43.19], [0.02, 10.45, 41.25], [1.93, 0.49, 41.24], [5.73, 0.47, 41.24], [0.02, 4.73, 41.23], [1.92, 7.59, 39.29], [0.02, 9.06, 39.29], [0.02, 3.33, 39.29], [5.74, 7.59, 39.28], [0.02, 4.74, 37.34], [5.73, 0.49, 37.33], [1.92, 0.47, 37.33], [0.02, 10.45, 37.32], [5.73, 7.59, 35.38], [0.02, 3.34, 35.38], [0.02, 9.04, 35.38], [1.93, 7.59, 35.37], [0.02, 10.45, 33.43], [1.93, 0.49, 33.42], [5.73, 0.47, 33.42], [0.02, 4.73, 33.41], [1.91, 7.64, 31.48], [7.61, 9.1, 31.42], [0.05, 3.37, 31.46], [5.74, 7.59, 31.45], [0.09, 4.85, 29.57], [5.63, 0.76, 29.42], [1.82, 0.41, 29.57], [7.49, 10.48, 29.45], [5.69, 7.57, 27.5], [3.71, 8.73, 28.12], [0.05, 8.88, 27.68], [1.9, 7.55, 27.3], [3.87, 4.76, 49.44], [5.65, 5.79, 48.39], [2.08, 5.69, 48.36], [3.86, 10.39, 49.02], [5.62, 1.98, 47.13], [3.75, 3.73, 47.31], [3.79, 9.02, 47.1], [1.98, 1.98, 47.04], [3.83, 10.44, 45.13], [1.91, 6.23, 45.23], [5.77, 6.21, 45.16], [3.84, 4.78, 45.13], [1.92, 1.88, 43.2], [3.83, 9.06, 43.2], [3.83, 3.33, 43.2], [5.74, 1.88, 43.19], [3.83, 4.74, 41.25], [5.73, 6.2, 41.24], [1.92, 6.18, 41.24], [3.83, 10.45, 41.23], [5.73, 1.88, 39.29], [3.83, 3.34, 39.29], [3.83, 9.04, 39.29], [1.93, 1.88, 39.28], [3.83, 10.45, 37.34], [1.93, 6.2, 37.33], [5.73, 6.18, 37.33], [3.83, 4.73, 37.32], [1.92, 1.88, 35.38], [3.83, 9.06, 35.38], [3.83, 3.33, 35.38], [5.74, 1.88, 35.37], [3.83, 4.74, 33.43], [5.73, 6.2, 33.42], [1.92, 6.18, 33.42], [3.83, 10.45, 33.41], [5.75, 1.93, 31.51], [3.82, 3.36, 31.31], [3.85, 9.04, 31.47], [1.92, 1.88, 31.49], [3.83, 10.52, 29.59], [1.9, 6.47, 29.4], [5.74, 6.21, 29.48], [3.77, 4.88, 29.46], [2.0, 1.8, 27.67], [0.03, 2.92, 28.3], [4.01, 2.74, 28.5], [5.8, 1.91, 27.36]], "relaxed_positions_A": [[1.91, 0.01, 6.56], [0.0, 1.91, 7.71], [7.61, 0.0, 9.02], [1.9, 1.91, 9.02], [1.9, 0.0, 10.33], [0.0, 1.9, 11.39], [1.9, 0.0, 13.43], [0.0, 1.9, 14.49], [0.0, 0.0, 15.82], [1.9, 1.9, 15.82], [1.9, 0.0, 17.14], [0.0, 1.9, 18.2], [1.9, 0.0, 20.24], [7.62, 1.9, 21.27], [7.61, 11.35, 22.62], [1.91, 1.9, 22.49], [1.94, 0.05, 23.85], [0.07, 1.93, 24.77], [1.91, 3.81, 6.56], [0.0, 5.71, 7.71], [7.61, 3.81, 9.02], [1.9, 5.71, 9.02], [1.9, 3.81, 10.33], [0.0, 5.71, 11.39], [1.9, 3.81, 13.43], [0.0, 5.71, 14.49], [0.0, 3.81, 15.82], [1.9, 5.71, 15.82], [1.9, 3.81, 17.14], [0.0, 5.71, 18.2], [1.9, 3.81, 20.24], [7.62, 5.74, 21.32], [7.61, 3.83, 22.51], [1.91, 5.76, 22.6], [1.9, 3.81, 23.78], [7.59, 5.58, 25.0], [1.91, 7.62, 6.56], [0.0, 9.52, 7.71], [7.61, 7.62, 9.02], [1.9, 9.52, 9.02], [1.9, 7.62, 10.33], [0.0, 9.52, 11.39], [1.9, 7.62, 13.43], [0.0, 9.52, 14.49], [0.0, 7.62, 15.82], [1.9, 9.52, 15.82], [1.9, 7.62, 17.14], [0.0, 9.52, 18.2], [1.9, 7.62, 20.24], [7.62, 9.5, 21.32], [7.62, 7.66, 22.76], [1.87, 9.48, 22.7], [1.94, 7.55, 24.09], [7.54, 9.77, 25.45], [5.71, 0.01, 6.56], [3.81, 1.91, 7.71], [3.81, 0.0, 9.02], [5.71, 1.91, 9.02], [5.71, 0.0, 10.33], [3.81, 1.9, 11.39], [5.71, 0.0, 13.43], [3.81, 1.9, 14.49], [3.81, 0.0, 15.82], [5.71, 1.9, 15.82], [5.71, 0.0, 17.14], [3.81, 1.9, 18.2], [5.71, 0.0, 20.24], [3.81, 1.91, 21.26], [3.81, 11.4, 22.55], [5.72, 1.9, 22.53], [5.68, 0.06, 23.88], [3.77, 1.95, 24.75], [5.71, 3.81, 6.56], [3.81, 5.71, 7.71], [3.81, 3.81, 9.02], [5.71, 5.71, 9.02], [5.71, 3.81, 10.33], [3.81, 5.71, 11.39], [5.71, 3.81, 13.43], [3.81, 5.71, 14.49], [3.81, 3.81, 15.82], [5.71, 5.71, 15.82], [5.71, 3.81, 17.14], [3.81, 5.71, 18.2], [5.71, 3.81, 20.24], [3.81, 5.73, 21.29], [3.82, 3.84, 22.51], [5.71, 5.75, 22.6], [5.72, 3.8, 23.82], [3.82, 5.57, 25.04], [5.71, 7.62, 6.56], [3.81, 9.52, 7.71], [3.81, 7.62, 9.02], [5.71, 9.52, 9.02], [5.71, 7.62, 10.33], [3.81, 9.52, 11.39], [5.71, 7.62, 13.43], [3.81, 9.52, 14.49], [3.81, 7.62, 15.82], [5.71, 9.52, 15.82], [5.71, 7.62, 17.14], [3.81, 9.52, 18.2], [5.71, 7.62, 20.24], [3.81, 9.5, 21.35], [3.81, 7.61, 22.69], [5.74, 9.49, 22.69], [5.68, 7.55, 24.04], [3.83, 9.65, 25.06], [0.06, 10.48, 49.49], [1.84, 0.09, 48.44], [5.89, 11.4, 48.41], [0.05, 4.69, 49.07], [1.81, 7.7, 47.18], [7.55, 9.45, 47.36], [7.59, 3.32, 47.14], [5.78, 7.7, 47.09], [0.02, 4.74, 45.18], [5.72, 0.52, 45.28], [1.96, 0.51, 45.21], [0.03, 10.5, 45.18], [5.73, 7.6, 43.25], [0.02, 3.35, 43.25], [0.02, 9.05, 43.25], [1.92, 7.6, 43.24], [0.02, 10.45, 41.3], [1.92, 0.49, 41.28], [5.73, 0.48, 41.29], [0.02, 4.74, 41.28], [1.92, 7.6, 39.34], [0.02, 9.06, 39.33], [0.02, 3.33, 39.33], [5.73, 7.6, 39.33], [0.02, 4.74, 37.39], [5.73, 0.49, 37.37], [1.92, 0.48, 37.38], [0.02, 10.45, 37.37], [5.73, 7.6, 35.43], [0.02, 3.35, 35.42], [0.02, 9.05, 35.42], [1.92, 7.6, 35.42], [0.02, 10.45, 33.48], [1.92, 0.49, 33.46], [5.73, 0.48, 33.47], [0.02, 4.74, 33.46], [1.91, 7.62, 31.52], [7.62, 9.09, 31.47], [0.04, 3.38, 31.5], [5.74, 7.59, 31.5], [0.09, 4.84, 29.6], [5.65, 0.71, 29.48], [1.82, 0.42, 29.6], [7.5, 10.46, 29.49], [5.68, 7.57, 27.54], [3.69, 8.74, 28.12], [0.05, 8.88, 27.68], [1.89, 7.53, 27.32], [3.87, 4.76, 49.49], [5.65, 5.8, 48.44], [2.08, 5.69, 48.41], [3.86, 10.4, 49.07], [5.62, 1.99, 47.18], [3.75, 3.74, 47.36], [3.78, 9.03, 47.14], [1.97, 1.98, 47.09], [3.83, 10.45, 45.18], [1.91, 6.23, 45.28], [5.76, 6.22, 45.21], [3.84, 4.79, 45.18], [1.92, 1.88, 43.25], [3.83, 9.06, 43.25], [3.82, 3.33, 43.25], [5.73, 1.89, 43.24], [3.83, 4.74, 41.3], [5.73, 6.21, 41.28], [1.92, 6.19, 41.29], [3.82, 10.45, 41.28], [5.73, 1.88, 39.34], [3.83, 3.35, 39.33], [3.82, 9.05, 39.33], [1.92, 1.89, 39.33], [3.83, 10.45, 37.39], [1.92, 6.21, 37.37], [5.73, 6.19, 37.38], [3.82, 4.74, 37.37], [1.92, 1.88, 35.43], [3.83, 9.06, 35.42], [3.82, 3.33, 35.42], [5.73, 1.89, 35.42], [3.83, 4.74, 33.48], [5.73, 6.21, 33.46], [1.92, 6.19, 33.47], [3.82, 10.45, 33.46], [5.74, 1.93, 31.55], [3.8, 3.38, 31.4], [3.84, 9.04, 31.52], [1.91, 1.88, 31.53], [3.82, 10.51, 29.62], [1.92, 6.44, 29.42], [5.75, 6.22, 29.51], [3.78, 4.86, 29.52], [1.99, 1.81, 27.7], [0.0, 2.93, 28.29], [4.02, 2.74, 28.49], [5.8, 1.83, 27.4]], "largest_force_eV_per_A": 0.057}, "run_times": ["structure search with the learned potential PET-MAD and D3 (204 atoms): 317 s on 16 vCPUs (AMD EPYC).", "r²SCAN+rVV10 potentials and edges of a bulk crystal in our DFT code, 2 runs (6 to 8 atoms): 4 to 7 s each on 16 vCPUs (AMD EPYC).", "HSE06 band edges of a bulk crystal in our DFT code, 2 runs (6 to 8 atoms): 6 to 10 s each on 16 vCPUs (AMD EPYC).", "r²SCAN+rVV10 relaxation of a slab in our DFT code, 3 runs (96 to 204 atoms): 49 to 697 s each on 16 vCPUs (Intel Xeon).", "r²SCAN+rVV10 single point of a slab in our DFT code, 3 runs (96 to 204 atoms): 50 to 411 s each on 16 vCPUs (Intel Xeon)."]}